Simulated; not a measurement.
{"formula": "Zr2Mn3Ga", "space_group": "P6_3/mmc", "property": "magnetic ground state among collinear orders", "method": {"name": "r²SCAN", "program": "dft", "known_error": "On metals of V to Ni other than oxides and halides in our tests, it told rightly whether a magnet has a net moment or is an antiferromagnet in 82 of 96, made strong magnets' net moments 14% too large on average, and gave moments to 13 of 22 that have no magnetic order. Its competing phases and elements may have used any of our builds. Put on one zero, their energies agreed within 0.13 meV per atom in nine of ten, but about one magnetic run in fifty ended in another state."}, "notes": ["The moments are spins alone, and a site's is that within a sphere whose radius is about 0.4 of its atom's shortest bond.", "Plain r²SCAN's moments in the antiferromagnetic metals that we tested were about right where the measured ones are large, but 1 to 2 μB too high where those are about 2 μB or less. Plain r²SCAN also gives moments, small or large, to many metals that have no magnetic order.", "r²SCAN's large moments on Mn made several metals' volumes over 5% too large in our tests."], "caution": "Some of these results are doubtful; see the notes after them.", "structure": {"cell": {"a": 5.298, "c": 8.395}, "sites": [["Zr", "4f", "1/3", "2/3", 0.053], ["Mn", "6h", 0.8303, 0.6606, 0.25], ["Ga", "2a", 0, 0, 0]], "relaxed_in": "r²SCAN", "starting_structure": "a guess, made by putting other elements into another crystal's structure, and relaxing or resizing it with learned potentials"}, "values": {"magnetic_order": "antiferromagnetic", "kind_of_order_is_decided_in_this_method": true, "net_moment_μB_per_formula_unit": 0.0, "site_moments_μB": {"Zr": [0.49, -0.49], "Mn": [3.47, -3.47, 3.37, -3.37]}, "list_of_orders": [{"order": "the ground state's order (spins opposed in none of the Mn–Mn pairs at 2.59 Å, 2/3 at 2.74 Å, 1/3 at 4.50 Å and 1/3 at 5.19 Å)", "energy_meV_per_magnetic_atom": -21}, {"order": "parallel spins on Mn with Zr opposed", "energy_meV_per_magnetic_atom": 0}, {"order": "spins opposed in 1/3 of the Mn–Mn pairs at 2.59 Å, 1/3 at 2.74 Å, 1/3 at 4.50 Å and 1/3 at 5.19 Å", "energy_meV_per_magnetic_atom": 8.3}, {"order": "spins opposed in 2/3 of the Mn–Mn pairs at 2.59 Å, 2/3 at 2.74 Å, 1/3 at 4.50 Å and 2/3 at 5.19 Å", "energy_meV_per_magnetic_atom": 21}]}, "ground_state": {"method": "r²SCAN", "program": "dft", "energy_above_hull_meV_per_atom": 5}, "notes_on_the_results": {"notes": ["By their coarse meshes of k-points, the list's energies can be several meV off.", "Spins are parallel out to 2.60 Å, and opposed in 2/3 of the Mn–Mn pairs at 2.70 Å.", "This is the lowest state found from 14 collinear starts. The list's distances and energies, per Mn, are from rougher runs with fewer k-points, on the structure relaxed from parallel spins. With the two compared states relaxed and with the full k-points, this state lies 35 meV per Mn below the state whose large Mn spins are parallel. The list leaves out further states, from +27 up.", "By our own fit to the orders' energies, the couplings compete. So a non-collinear order, which this search leaves out, may be lower.", "In its magnetic order, a distortion strains the crystal by up to 0.2% and shifts atoms by up to 0.05 Å, which is averaged out in the structure that is given."]}}